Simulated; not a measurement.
{"series": "Wet etching by HF with H₃PO₄, with 3 further water molecules: Si–OSiH₃, with OSiH₃ or CH₃ on the centre", "what_changes": "the number of CH₃ groups on the centre", "about": "These values are gathered from the members' own records, and the series may have further members that aren't given here. A pair of members is compared in the methods that have both. The methods disagree on it if two put it in opposite orders, each by more than any stated margin, and it's otherwise too close to tell if one is within that margin. Signs are counted likewise. A percentage is null where the mean size is within the margin. Agreement between methods doesn't show that they're right.", "quantities": [{"quantity": "the free-energy barrier at 25 °C, in kJ/mol, as the largest rise from the separate reactants, their complex or an intermediate", "methods_and_checks": ["Each cluster is a free molecule, whose name gives the bond that breaks after a dash, or as atoms 1 and 2 of its SMILES, and one step's rate isn't a film's etch rate. The functionals' values are def2-TZVPD single points by PySCF 2.15.1, in SMD water unless another continuum is named, on B3LYP-D4's structures, which a learned potential proposed, and with B3LYP-D4's vibrations. Any CCSD(T) is Psi4 1.11's DLPNO, with MP2's correction to the basis limit and ωB97M-V's solvation. The separate reactants are the cluster alone, and the etchant with its waters, each at 1 mol/L but for water, which is pure. Every method's barrier is along the path whose top is the lowest found by ωB97M-V, though it may start from a minimum beside that path, and every method's highest free energy is on that same path, which needn't be the lowest by the other methods. These calculations missed their check against measurements. ωB97M-V's barriers are 13 kJ/mol (17%) off on average for molecules in water, and order 49 of 53 clearly different pairs rightly, but its differences are about as far off as the measured ones are large. Against films' etch rates it's 27 kJ/mol (30%) off for Si, Ge and their compounds, and 44 (54%) too low for metals' oxides. It orders only 24 of 35 clear pairs of films rightly, and wrongly makes nitride faster than silica in dilute HF, and Ge slower than Si in H₂O₂.", "The etchant's parts start together, and the cost of bringing them together from a dilute bath is left out."], "members": [{"member": "Si(OSiH₃)₃–OSiH₃", "note": "Associative. Its zero leaves out the coming together of HF and H₃PO₄ from a dilute bath, whose free energy is +3 kJ/mol by ωB97M-V at 1 mol/L, from three waters round each.", "ωB97M-V": 70.3, "PBE0-D3(BJ)": 75.6, "r²SCAN-D4": 64.5, "LC-ωPBE-D3(BJ)": 70.6, "ωB97M-V in C-PCM": 83.2}, {"member": "Si(OSiH₃)₂(CH₃)–OSiH₃", "note": "Associative. Its zero leaves out the coming together of HF and H₃PO₄ from a dilute bath, whose free energy is +3 kJ/mol by ωB97M-V at 1 mol/L, from three waters round each.", "ωB97M-V": 74.4, "PBE0-D3(BJ)": 81.2, "r²SCAN-D4": 73.3, "LC-ωPBE-D3(BJ)": 75.8, "ωB97M-V in C-PCM": 83.4}, {"member": "Si(OSiH₃)(CH₃)₂–OSiH₃", "note": "Associative. Its zero leaves out the coming together of HF and H₃PO₄ from a dilute bath, whose free energy is +3 kJ/mol by ωB97M-V at 1 mol/L, from three waters round each.", "ωB97M-V": 83.8, "PBE0-D3(BJ)": 88.3, "r²SCAN-D4": 82.4, "LC-ωPBE-D3(BJ)": 83.6, "ωB97M-V in C-PCM": 93.8}, {"member": "Si(CH₃)₃–OSiH₃", "note": "Direct. Its zero leaves out the coming together of HF and H₃PO₄ from a dilute bath, whose free energy is +3 kJ/mol by ωB97M-V at 1 mol/L, from three waters round each.", "ωB97M-V": 99.6, "PBE0-D3(BJ)": 100.1, "r²SCAN-D4": 93.8, "LC-ωPBE-D3(BJ)": 99.5, "ωB97M-V in C-PCM": 118.0}], "agreement": {"margin": 4.0, "all methods": {"on_each_member's_sign": {"agree": 4, "disagree": 0}, "on_each_pair's_order": {"agree": 5, "disagree": 0, "too_close_to_tell": 1}}, "PBE0-D3(BJ) against ωB97M-V": {"on_each_member's_sign": {"agree": 4, "disagree": 0}, "on_each_pair's_order": {"agree": 6, "disagree": 0}, "mean_difference": 4.27, "mean_absolute_difference_as_percent_of_the_mean_size": 5.2, "mean_absolute_difference_in_changes_between_members_as_percent_of_their_mean_size": 20.2}, "r²SCAN-D4 against ωB97M-V": {"on_each_member's_sign": {"agree": 4, "disagree": 0}, "on_each_pair's_order": {"agree": 6, "disagree": 0}, "mean_difference": -3.52, "mean_absolute_difference_as_percent_of_the_mean_size": 4.3, "mean_absolute_difference_in_changes_between_members_as_percent_of_their_mean_size": 19.0}, "LC-ωPBE-D3(BJ) against ωB97M-V": {"on_each_member's_sign": {"agree": 4, "disagree": 0}, "on_each_pair's_order": {"agree": 6, "disagree": 0}, "mean_difference": 0.35, "mean_absolute_difference_as_percent_of_the_mean_size": 0.6, "mean_absolute_difference_in_changes_between_members_as_percent_of_their_mean_size": 5.3}, "ωB97M-V in C-PCM against ωB97M-V": {"on_each_member's_sign": {"agree": 4, "disagree": 0}, "on_each_pair's_order": {"agree": 5, "disagree": 0, "too_close_to_tell": 1}, "mean_difference": 12.6, "mean_absolute_difference_as_percent_of_the_mean_size": 15.3, "mean_absolute_difference_in_changes_between_members_as_percent_of_their_mean_size": 32.0}}}, {"quantity": "the path's highest free energy above the separate reactants at 25 °C, in kJ/mol", "methods_and_checks": ["Each cluster is a free molecule, whose name gives the bond that breaks after a dash, or as atoms 1 and 2 of its SMILES, and one step's rate isn't a film's etch rate. The functionals' values are def2-TZVPD single points by PySCF 2.15.1, in SMD water unless another continuum is named, on B3LYP-D4's structures, which a learned potential proposed, and with B3LYP-D4's vibrations. Any CCSD(T) is Psi4 1.11's DLPNO, with MP2's correction to the basis limit and ωB97M-V's solvation. The separate reactants are the cluster alone, and the etchant with its waters, each at 1 mol/L but for water, which is pure. Every method's barrier is along the path whose top is the lowest found by ωB97M-V, though it may start from a minimum beside that path, and every method's highest free energy is on that same path, which needn't be the lowest by the other methods. These calculations missed their check against measurements. ωB97M-V's barriers are 13 kJ/mol (17%) off on average for molecules in water, and order 49 of 53 clearly different pairs rightly, but its differences are about as far off as the measured ones are large. Against films' etch rates it's 27 kJ/mol (30%) off for Si, Ge and their compounds, and 44 (54%) too low for metals' oxides. It orders only 24 of 35 clear pairs of films rightly, and wrongly makes nitride faster than silica in dilute HF, and Ge slower than Si in H₂O₂.", "The etchant's parts start together, and the cost of bringing them together from a dilute bath is left out."], "members": [{"member": "Si(OSiH₃)₃–OSiH₃", "ωB97M-V": 70.3, "PBE0-D3(BJ)": 75.6, "r²SCAN-D4": 64.5, "LC-ωPBE-D3(BJ)": 70.6, "ωB97M-V in C-PCM": 83.2}, {"member": "Si(OSiH₃)₂(CH₃)–OSiH₃", "ωB97M-V": 74.4, "PBE0-D3(BJ)": 81.2, "r²SCAN-D4": 73.3, "LC-ωPBE-D3(BJ)": 75.8, "ωB97M-V in C-PCM": 83.4}, {"member": "Si(OSiH₃)(CH₃)₂–OSiH₃", "ωB97M-V": 83.8, "PBE0-D3(BJ)": 88.3, "r²SCAN-D4": 82.4, "LC-ωPBE-D3(BJ)": 83.6, "ωB97M-V in C-PCM": 93.8}, {"member": "Si(CH₃)₃–OSiH₃", "ωB97M-V": 99.6, "PBE0-D3(BJ)": 100.1, "r²SCAN-D4": 93.8, "LC-ωPBE-D3(BJ)": 99.5, "ωB97M-V in C-PCM": 118.0}], "agreement": {"margin": 4.0, "all methods": {"on_each_member's_sign": {"agree": 4, "disagree": 0}, "on_each_pair's_order": {"agree": 5, "disagree": 0, "too_close_to_tell": 1}}, "PBE0-D3(BJ) against ωB97M-V": {"on_each_member's_sign": {"agree": 4, "disagree": 0}, "on_each_pair's_order": {"agree": 6, "disagree": 0}, "mean_difference": 4.27, "mean_absolute_difference_as_percent_of_the_mean_size": 5.2, "mean_absolute_difference_in_changes_between_members_as_percent_of_their_mean_size": 20.2}, "r²SCAN-D4 against ωB97M-V": {"on_each_member's_sign": {"agree": 4, "disagree": 0}, "on_each_pair's_order": {"agree": 6, "disagree": 0}, "mean_difference": -3.52, "mean_absolute_difference_as_percent_of_the_mean_size": 4.3, "mean_absolute_difference_in_changes_between_members_as_percent_of_their_mean_size": 19.0}, "LC-ωPBE-D3(BJ) against ωB97M-V": {"on_each_member's_sign": {"agree": 4, "disagree": 0}, "on_each_pair's_order": {"agree": 6, "disagree": 0}, "mean_difference": 0.35, "mean_absolute_difference_as_percent_of_the_mean_size": 0.6, "mean_absolute_difference_in_changes_between_members_as_percent_of_their_mean_size": 5.3}, "ωB97M-V in C-PCM against ωB97M-V": {"on_each_member's_sign": {"agree": 4, "disagree": 0}, "on_each_pair's_order": {"agree": 5, "disagree": 0, "too_close_to_tell": 1}, "mean_difference": 12.6, "mean_absolute_difference_as_percent_of_the_mean_size": 15.3, "mean_absolute_difference_in_changes_between_members_as_percent_of_their_mean_size": 32.0}}}]}